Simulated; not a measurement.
{"formula": "Mo3IrB3", "space_group": "Cmcm", "property": "Bader charges", "method": {"name": "r²SCAN, with Bader's analysis of the density", "program": "our DFT code", "known_error": "In our tests on over 100 crystals, our DFT code's and VASP's mean charges of an element differed by 0.01 e in the median, and by about 0.3 e at most, in perchlorates, where our DFT code's match a calculation with all the electrons."}, "notes": ["Sites are numbered by element in the order of the structure's list, and are given only where an element's atoms differ by 0.05 e or more.", "A Bader charge is not an oxidation state: in a salt it's usually smaller, and in an alloy it also counts how the atoms share the space.", "Our own script averages the atoms' charges, and gives any maximum of the density on a bond between two like atoms of a non-metal or metalloid to those atoms.", "Electrons between the atoms, as in an electride, count as an atom's unless the density has a maximum there.", "The values leave out spin–orbit coupling."], "structure": {"cell": {"a": 3.198, "b": 8.662, "c": 11.14}, "sites": [["Mo", "4c", 0, 0.0005, 0.25], ["Mo", "8f", 0, 0.2842, 0.6151], ["Ir", "4a", 0, 0, 0], ["B", "4c", 0, 0.2941, 0.25], ["B", "8f", 0, 0.4084, 0.1118]], "relaxed_in": "r²SCAN", "starting_structure": "a guess, made by putting other elements into another crystal's structure, and relaxing or resizing it with learned potentials"}, "values": {"mean_charges_e": {"Mo": 0.87, "Ir": -0.95, "B": -0.55}, "charges_of_unlike_sites_e": {"B1": -0.73, "B2": -0.46}, "mean_basin_volumes_Å3": {"Mo": 12.6, "Ir": 16.1, "B": 7.7}}, "ground_state": {"method": "r²SCAN", "program": "our DFT code", "energy_above_hull_meV_per_atom": 49, "magnetic_order": "none"}, "run_times": {"this_property": ["Our DFT code, r²SCAN single point with Bader charges (14 atoms, 576 k-points): 12 s on 16 vCPUs (AMD EPYC)."]}}